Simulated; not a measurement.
{"series": "added HX (15.1 per nm²), on bare amorphous HfO₂", "what_changes": "the halogen X", "about": "These values are gathered from the members' own records, and the series may have further members that aren't given here. A pair of members is compared in the methods that have both. The methods disagree on it if two put it in opposite orders, each by more than any stated margin, and it's otherwise too close to tell if one is within that margin. Signs are counted likewise. A percentage is null where the mean size is within the margin. Agreement between methods doesn't show that they're right.", "quantities": [{"quantity": "the mean energy of HX(g) → HX(surface, split or whole), in eV", "methods_and_checks": ["r²SCAN+rVV10, on the lowest structures that a search on learned potentials and DFT's relaxations found. A mean or a change counts from the starting surface. RPBE, rev-vdW-DF2 and HSE06 are single points on the r²SCAN+rVV10 structures and lattice, and of those only rev-vdW-DF2 has dispersion. The cell keeps the untreated lattice, so a modified layer can be strained. Energies have no zero-point, thermal or spin–orbit terms, and none is a barrier. These values haven't been checked against measurements."], "members": [{"member": "F", "note": "Back bonds broken in the cell: 19. Added atoms that lie beneath a neighbour, other than H on N, O or a halogen: 3. Atoms other than H, N, O, S and halogens that lie over 1.2 Å from the starting places that they best match: 3 Hf (up to 3.6 Å; 2 lifted by over 1.5 Å, and at most 2.6). Still whole: 0 of the 18 HF. New bonds among the surface's own atoms: 3 Hf–O. Formed, and still on the surface: 5 H₂O (3 bonded to an atom of the surface) and 1 H₃O⁺.", "r²SCAN+rVV10": -1.44, "RPBE": -0.94, "rev-vdW-DF2": -1.27, "HSE06": -1.21}, {"member": "Cl", "note": "Back bonds broken in the cell: 15. Added atoms that lie beneath a neighbour, other than H on N, O or a halogen: 7. Atoms other than H, N, O, S and halogens that lie over 1.2 Å from the starting places that they best match: 3 Hf (up to 5.3 Å; 3 lifted by over 1.5 Å, and at most 5.0). Still whole: 1 of the 18 HCl. New bonds among the surface's own atoms: 1 Hf–O. Formed, and still on the surface: 3 H₂O (3 bonded to an atom of the surface) and 1 H₃O⁺.", "r²SCAN+rVV10": -1.02, "RPBE": -0.52, "rev-vdW-DF2": -0.9, "HSE06": -0.81}], "agreement": {"margin": 0.03, "all methods": {"on_each_member's_sign": {"agree": 2, "disagree": 0}, "on_each_pair's_order": {"agree": 1, "disagree": 0}}, "RPBE against r²SCAN+rVV10": {"on_each_member's_sign": {"agree": 2, "disagree": 0}, "on_each_pair's_order": {"agree": 1, "disagree": 0}, "mean_difference": 0.5, "mean_absolute_difference_as_percent_of_the_mean_size": 40.7, "mean_absolute_difference_in_changes_between_members_as_percent_of_their_mean_size": 0.0}, "rev-vdW-DF2 against r²SCAN+rVV10": {"on_each_member's_sign": {"agree": 2, "disagree": 0}, "on_each_pair's_order": {"agree": 1, "disagree": 0}, "mean_difference": 0.145, "mean_absolute_difference_as_percent_of_the_mean_size": 11.8, "mean_absolute_difference_in_changes_between_members_as_percent_of_their_mean_size": 11.9}, "HSE06 against r²SCAN+rVV10": {"on_each_member's_sign": {"agree": 2, "disagree": 0}, "on_each_pair's_order": {"agree": 1, "disagree": 0}, "mean_difference": 0.22, "mean_absolute_difference_as_percent_of_the_mean_size": 17.9, "mean_absolute_difference_in_changes_between_members_as_percent_of_their_mean_size": 4.8}}}, {"quantity": "the rise of the vacuum level over the slab's inside, in eV", "methods_and_checks": ["r²SCAN+rVV10, on the lowest structures that a search on learned potentials and DFT's relaxations found. A mean or a change counts from the starting surface. RPBE, rev-vdW-DF2 and HSE06 are single points on the r²SCAN+rVV10 structures and lattice, and of those only rev-vdW-DF2 has dispersion. The cell keeps the untreated lattice, so a modified layer can be strained. Energies have no zero-point, thermal or spin–orbit terms, and none is a barrier. These values haven't been checked against measurements. A rebuilt layer's shift of levels depends on the structure that its search ended in, which all the methods share. In 76 such layers a second search moved it by a mean 22% (0.24 eV) in r²SCAN+rVV10, and by up to 2 eV, with a change of sign. It moved 78 plain overlayers' shifts by a mean 4%, and seven of those by 0.05 to 0.5 eV."], "members": [{"member": "F", "r²SCAN+rVV10": 0.07, "RPBE": 0.11, "rev-vdW-DF2": 0.03, "HSE06": 0.13}, {"member": "Cl", "r²SCAN+rVV10": 1.09, "RPBE": 1.13, "rev-vdW-DF2": 0.98, "HSE06": 1.15}], "agreement": {"margin": 0.03, "all methods": {"on_each_member's_sign": {"agree": 1, "disagree": 0, "too_close_to_tell": 1}, "on_each_pair's_order": {"agree": 1, "disagree": 0}}, "RPBE against r²SCAN+rVV10": {"on_each_member's_sign": {"agree": 2, "disagree": 0}, "on_each_pair's_order": {"agree": 1, "disagree": 0}, "mean_difference": 0.04, "mean_absolute_difference_as_percent_of_the_mean_size": 6.9, "mean_absolute_difference_in_changes_between_members_as_percent_of_their_mean_size": 0.0}, "rev-vdW-DF2 against r²SCAN+rVV10": {"on_each_member's_sign": {"agree": 1, "disagree": 0, "too_close_to_tell": 1}, "on_each_pair's_order": {"agree": 1, "disagree": 0}, "mean_difference": -0.075, "mean_absolute_difference_as_percent_of_the_mean_size": 12.9, "mean_absolute_difference_in_changes_between_members_as_percent_of_their_mean_size": 6.9}, "HSE06 against r²SCAN+rVV10": {"on_each_member's_sign": {"agree": 2, "disagree": 0}, "on_each_pair's_order": {"agree": 1, "disagree": 0}, "mean_difference": 0.06, "mean_absolute_difference_as_percent_of_the_mean_size": 10.3, "mean_absolute_difference_in_changes_between_members_as_percent_of_their_mean_size": 0.0}}}, {"quantity": "the energy to take off HfX₄(g), in eV", "methods_and_checks": ["r²SCAN+rVV10. Each value is one local removal from the lowest structure that a search found, with ligands from within 5 Å. What stays behind was only relaxed, so a value is an upper bound, and can jump by several eV between members with the atom that was within reach and how well its hole heals. All the methods share those structures, so their agreement doesn't make such a jump a trend in etching. None has been checked against a measurement. RPBE, rev-vdW-DF2 and HSE06 are single points on the r²SCAN+rVV10 structures and lattice, and of those only rev-vdW-DF2 has dispersion. The cell keeps the untreated lattice, so a modified layer can be strained. Energies have no zero-point, thermal or spin–orbit terms, and none is a barrier."], "members": [{"member": "F", "note": "Bonds cut: 1 Hf–O and 2 Hf–F. It had 4 of its 4 ligands already.", "r²SCAN+rVV10": 2.78, "RPBE": 0.89, "rev-vdW-DF2": 2.3, "HSE06": 1.9}, {"member": "Cl", "note": "Bonds cut: 2 Hf–Cl. It had 4 of its 4 ligands already.", "r²SCAN+rVV10": 1.64, "RPBE": -0.31, "rev-vdW-DF2": 1.33, "HSE06": 0.6}], "agreement": {"margin": 0.03, "all methods": {"on_each_member's_sign": {"agree": 1, "disagree": 1}, "on_each_pair's_order": {"agree": 1, "disagree": 0}}, "RPBE against r²SCAN+rVV10": {"on_each_member's_sign": {"agree": 1, "disagree": 1}, "on_each_pair's_order": {"agree": 1, "disagree": 0}, "mean_difference": -1.92, "mean_absolute_difference_as_percent_of_the_mean_size": 86.9, "mean_absolute_difference_in_changes_between_members_as_percent_of_their_mean_size": 5.3}, "rev-vdW-DF2 against r²SCAN+rVV10": {"on_each_member's_sign": {"agree": 2, "disagree": 0}, "on_each_pair's_order": {"agree": 1, "disagree": 0}, "mean_difference": -0.395, "mean_absolute_difference_as_percent_of_the_mean_size": 17.9, "mean_absolute_difference_in_changes_between_members_as_percent_of_their_mean_size": 14.9}, "HSE06 against r²SCAN+rVV10": {"on_each_member's_sign": {"agree": 2, "disagree": 0}, "on_each_pair's_order": {"agree": 1, "disagree": 0}, "mean_difference": -0.96, "mean_absolute_difference_as_percent_of_the_mean_size": 43.4, "mean_absolute_difference_in_changes_between_members_as_percent_of_their_mean_size": 14.0}}}, {"quantity": "the energy to take off H₂O(g), in eV", "methods_and_checks": ["r²SCAN+rVV10. Each value is one local removal from the lowest structure that a search found, with ligands from within 5 Å. What stays behind was only relaxed, so a value is an upper bound, and can jump by several eV between members with the atom that was within reach and how well its hole heals. All the methods share those structures, so their agreement doesn't make such a jump a trend in etching. None has been checked against a measurement. RPBE, rev-vdW-DF2 and HSE06 are single points on the r²SCAN+rVV10 structures and lattice, and of those only rev-vdW-DF2 has dispersion. The cell keeps the untreated lattice, so a modified layer can be strained. Energies have no zero-point, thermal or spin–orbit terms, and none is a barrier."], "members": [{"member": "F", "note": "Bonds cut: none. It had 2 of its 2 ligands already.", "r²SCAN+rVV10": 0.88, "RPBE": 0.4, "rev-vdW-DF2": 0.8, "HSE06": 0.64}, {"member": "Cl", "note": "Bonds cut: 1 Hf–O. It had 2 of its 2 ligands already.", "r²SCAN+rVV10": 1.5, "RPBE": 0.82, "rev-vdW-DF2": 1.34, "HSE06": 1.24}], "agreement": {"margin": 0.03, "all methods": {"on_each_member's_sign": {"agree": 2, "disagree": 0}, "on_each_pair's_order": {"agree": 1, "disagree": 0}}, "RPBE against r²SCAN+rVV10": {"on_each_member's_sign": {"agree": 2, "disagree": 0}, "on_each_pair's_order": {"agree": 1, "disagree": 0}, "mean_difference": -0.58, "mean_absolute_difference_as_percent_of_the_mean_size": 48.7, "mean_absolute_difference_in_changes_between_members_as_percent_of_their_mean_size": 32.3}, "rev-vdW-DF2 against r²SCAN+rVV10": {"on_each_member's_sign": {"agree": 2, "disagree": 0}, "on_each_pair's_order": {"agree": 1, "disagree": 0}, "mean_difference": -0.12, "mean_absolute_difference_as_percent_of_the_mean_size": 10.1, "mean_absolute_difference_in_changes_between_members_as_percent_of_their_mean_size": 12.9}, "HSE06 against r²SCAN+rVV10": {"on_each_member's_sign": {"agree": 2, "disagree": 0}, "on_each_pair's_order": {"agree": 1, "disagree": 0}, "mean_difference": -0.25, "mean_absolute_difference_as_percent_of_the_mean_size": 21.0, "mean_absolute_difference_in_changes_between_members_as_percent_of_their_mean_size": 3.2}}}]}